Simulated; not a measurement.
{"formula": "Ba2CdO2I2", "space_group": "C2/m", "property": "band gap", "method": {"name": "HSE06, without phonons or spin–orbit coupling, but for the values that name the coupling", "program": "dft", "known_error": "In our tests on crystals other than halides to which it gave 4 to 6 eV, HSE06 missed 14 measured band gaps by 0.4 eV on average, nearly always too narrow, and 28 edges of absorption by as much, either way."}, "notes": ["HSE06's band edges were sought on its k-mesh, at points where the ground state's bands lie at or near their edges, and where its own levels pointed to a narrower gap. So a place that symmetry doesn't fix is usually taken from those bands, and is only rough.", "The change that spin–orbit coupling makes to the gap is from HSE06 made self-consistent with it.", "Coordinates of k are in the reciprocal axes of the conventional cell."], "structure": {"cell": {"a": 12.687, "b": 4.35, "c": 8.545, "beta": 123.1}, "sites": [["Ba", "4i", 0.2002, 0, 0.7778], ["Cd", "2a", 0, 0, 0], ["O", "4i", 0.1809, 0, 0.0645], ["I", "4i", 0.4295, 0, 0.6571]], "relaxed_in": "r²SCAN+rVV10", "starting_structure": "a guess, made by putting other elements into another crystal's structure, and relaxing or resizing it with learned potentials"}, "values": {"band_gap_eV": 4.43, "gap_type": "indirect", "valence_top_at": "near k = (1, 0.14, −0.5)", "conduction_bottom_at": "Γ", "least_direct_gap_eV": 4.59, "least_direct_gap_at": "Γ", "band_gap_with_spin_orbit_eV": 4.33, "gap_type_with_spin_orbit": "direct, or nearly so", "least_direct_gap_with_spin_orbit_eV": 4.33}, "ground_state": {"method": "r²SCAN+rVV10", "program": "dft", "energy_above_hull_meV_per_atom": 0, "band_gap_eV": 3.83, "band_gap_with_spin_orbit_eV": 3.72, "magnetic_order": "none"}, "run_times": {"this_property": ["HSE06 single point with band energies, 2 runs (7 atoms): 13 s (24 k-points, bands at 1 k-point) and 16 s (30 k-points, bands at 7 k-points) on 16 vCPUs (Intel Xeon).", "HSE06+SOC single point with band energies (7 atoms, 24 k-points, bands at 1 k-point): 61 s on 16 vCPUs (Intel Xeon).", "Together these used 24 vCPU-minutes."]}}